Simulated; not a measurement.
{"material": "Pnma Pt₃Ge₂(001) on P2/c ScTaO₄(11-1)", "family": "metals on semiconductors and insulators", "design": {"substrate": "ScTaO4", "film": "Pt3Ge2", "fit": 1}, "method": "One abrupt interface between two stoichiometric slabs in vacuum, at 0 K, with the film strained to the substrate. Indices are on the axes of each space group's standard setting. Each crystal was relaxed beforehand in r²SCAN+rVV10 in VASP. The learned potential PET-MAD ranked its faces and endings, and with D3 chose the arrangement, and but for magnetic metals and some other magnets set the film's thinning and inner displacements and each slab's far face, which DFT holds as they are. r²SCAN+rVV10 in our DFT code (PAW, 480 eV, dipole correction) relaxed up to 6 Å on each side of the interface, and the same atoms of each slab alone, for up to three pairs of endings. The values are those of the pair with the highest work of separation less the cost of its two cuts, which is the potential's less what the bare slabs gain in DFT. Band edges are those of the unstrained bulk crystals in HSE06, plus any spin–orbit shift from r²SCAN in VASP, lined up by the atoms' potentials in each slab's middle, and followed to the interface along any field there.", "check_against_measurements": {"summary": "The barriers were compared with published measurements on 249 pairs, whatever face was measured and with a pair's two barriers related by its measured gap, and were 0.45 eV off for electrons and 0.53 for holes (root mean square), with the largest misses on wide gaps. Their differences between two substrates under one metal beat predicting none, though for electrons only narrowly without the gaps of over 5 eV, but those between two metals on one substrate didn't: they were 0.44 eV off against 0.38, though 70% of those measured at 0.2 eV or more had the right sign. The works were compared with those of 62 pairs, mostly from liquid drops on ceramics or glass and then raised by 28% (the median by which the solid metals' calculated surface energies exceed their liquids' measured surface tensions), and were 0.76 J/m² too high on average, most of all on nitrides, SiC and diamond, and their differences were worse than predicting none (1.04 against 0.54 J/m²). The dipole is unchecked. Where two metals' barriers were calculated to differ by 0.65 eV or more, the measured difference was typically a third of that, so a ranking of metals is the calculation's, and may not hold in real contacts. The 25 electron barriers that were calculated at 0.6 eV or less, with 1.5 eV or more for holes, were 0.5 eV too low on average. About a fifth of the library was added after this comparison: most of its magnets, ordered alloys and semimetals, every crystal of over 24 atoms, and those with Pr, Nd or a noble gas. Eleven electron barriers with those metals, seven of them Cr's, were then 0.77 eV off, or 0.43 without Cr on BN, which was 2.2 eV too low. Three more were stopped unfinished.", "properties": {"electron barrier": {"bar": "missed, with an error in a change of substrate of 0.63 eV, against a bar of 0.40 and 1.31 for predicting no change", "least_change_taken_as_resolved": "0.65 eV"}, "hole barrier": {"bar": "missed, with an error in a change of substrate of 0.80 eV, against a bar of 0.40 and 1.71 for predicting no change", "least_change_taken_as_resolved": "0.8 eV"}}, "failed": {"a barrier's change between two metals on one substrate": "an error of 0.44 eV, against a bar of 0.40 and 0.38 for predicting no change", "work of separation": "an error in a change of 1.04 J/m², against a bar of 0.45 and 0.54 for predicting no change"}}, "known_limit": "Against measurements of liquid metals on crystals with a gap, this method's works of separation did worse than predicting no change. They are those of ideal, clean faces, and can be many times the measured ones, above all on diamond, SiC and nitrides.", "warnings": ["Only those faces of Pt₃Ge₂ that have small cells were tried, so it may have one of lower energy.", "Nothing tests how far the two crystals would react in time, or whether this interface could be grown. Other faces, endings or oxygen contents can give very different values."], "substrate": {"formula": "ScTaO4", "space_group": "P2/c", "lattice_lengths_A": [4.803, 5.675, 5.108], "face": "(11-1)", "cells_in_the_ending": 1, "outer_planes_before_relaxing": "O₂, O at 0.4 Å, ScTaO₂ at 1.1 Å, ScTa at 1.4 Å", "on_the_relaxed_bare_face": "each element's outermost atom lies at a depth of 0.0 Å for O, 0.8 Å for Sc and 1.0 Å for Ta", "hse06_gap_eV": 5.79, "r2scan_rvv10_gap_without_spin_orbit_coupling_eV": 4.66, "spin_orbit_coupling_included": true, "bare_ionisation_energy_eV": 8.51, "bare_electron_affinity_eV": 2.72}, "film": {"formula": "Pt3Ge2", "space_group": "Pnma", "lattice_lengths_A": [12.284, 7.568, 6.879], "face": "(001)", "cells_in_the_ending": 1, "outer_planes_before_relaxing": "Ge, Pt₅Ge₃ at 1.7 Å, Pt at 1.9 Å (the cut goes through a plane of Pt₆Ge₄, and leaves it partly filled, with Ge)", "on_the_relaxed_bare_face": "each element's outermost atom lies at a depth of 0.0 Å for Ge and 1.5 Å for Pt", "note": "The lattice lengths are the unstrained crystal's, and the bare levels the strained film's.", "bare_work_function_eV": 4.87}, "fit": "1 cell of Pt₃Ge₂(001) on 2 of ScTaO₄(11-1), with [010] along [011], in 92.6 Å² and 224 atoms; the film is strained by +4.0% and −4.2% in the plane and +0.2% along its normal", "values": {"electron_barrier_eV": 1.78, "hole_barrier_eV": 4.02, "work_of_separation_J_per_m2": 0.69, "shortest_distance_across_A": 1.81, "interface_dipole_eV": 0.37}, "standard_errors": {}, "definitions": {"electron_barrier_eV": "The substrate's conduction edge less the Fermi level.", "hole_barrier_eV": "The Fermi level less the substrate's valence edge.", "work_of_separation_J_per_m2": "The energy to part the interface into two relaxed slabs, with the film still strained.", "shortest_distance_across_A": "The shortest distance between an atom of the substrate and one of the film.", "interface_dipole_eV": "How far joining raises the film's levels against the substrate's, from where a common vacuum level puts them."}, "search": ["the learned potential PET-MAD, with D3's dispersion, relaxed 48 placings of 3 pairs of endings, and has a work of separation of 0.72 J/m² for this one", "ScTaO₄ ends, before relaxing and in one cell of its face, in O₂, O at 0.4 Å, ScTaO₂ at 1.1 Å, ScTa at 1.4 Å", "Pt₃Ge₂ ends, before relaxing and in one cell of its face, in Ge, Pt₅Ge₃ at 1.7 Å, Pt at 1.9 Å (the cut goes through a plane of Pt₆Ge₄, and leaves it partly filled, with Ge)"], "other_endings": ["in the same DFT with Pt₃Ge₂ ending in Ge₂, Pt₅Ge₂ at 1.7 Å, Pt at 1.9 Å (the cut goes through a plane of Pt₆Ge₄, and leaves it partly filled, with Ge₂), which ranks 0.21 J/m² behind: electron barrier 1.60 eV, hole barrier 4.19 eV, dipole +0.52 eV and work of separation 0.45 J/m², with a bare work function of 4.84 eV for Pt₃Ge₂ and Ge–O nearest across (its joined cell's furthest atom, of Ge, moved 0.47 Å)", "in the same DFT with Pt₃Ge₂ ending in Ge₂, Pt₅Ge₂ at 1.7 Å, Pt at 1.9 Å (the cut goes through a plane of Pt₆Ge₄, and leaves it partly filled, with Ge₂), which ranks 0.21 J/m² behind: electron barrier 1.60 eV, hole barrier 4.19 eV, dipole +0.53 eV and work of separation 0.45 J/m², with a bare work function of 4.85 eV for Pt₃Ge₂ and Ge–O nearest across (its joined cell's furthest atom, of Ge, moved 0.47 Å)"], "bonding": "shortest distance across 1.81 Å (Ge–O, the film's atom first); contacts within 1.17 times their covalent radii and 0.7 Å of both atoms' shortest: Ge–O 3.2 per nm² at 1.81–1.92 Å, Pt–Ta 1.1 per nm² at 2.70 Å, Pt–Sc 3.2 per nm² at 2.76–3.49 Å", "structure": {"cell_A": [[-3.68, 6.691, 0.0], [-10.165, -6.691, 0.0], [0.0, 0.0, 46.08]], "symbols": "O O O Sc Ta O O Ta Sc O O O O O O Sc Ta O O Sc Ta O O O O O O Sc Ta O O Ta Sc O O O O O O Sc Ta O O Ta Sc O O O O O O Sc Ta O O Ta Sc O O O O O O Sc Ta O O Sc Ta O O O O O O Sc Ta O O Ta Sc O O O O O O Sc Ta O O Sc Ta O O O O O O Sc Ta O O Ta Sc O O O O O O Sc Ta O O Ta Sc O O O O O O Sc Ta O O Ta Sc O O O O O O Sc Ta O O Sc Ta O O O Ge Pt Pt Pt Ge Ge Pt Pt Ge Pt Pt Ge Pt Pt Ge Ge Ge Pt Pt Pt Pt Pt Pt Ge Ge Ge Pt Pt Ge Pt Pt Ge Pt Pt Ge Ge Ge Pt Pt Pt Pt Pt Pt Ge Ge Ge Pt Pt Ge Pt Pt Ge Pt Pt Ge Ge Ge Pt Pt Pt Pt Pt Pt Ge Ge Ge Pt Pt Ge Pt Pt Ge Pt Pt Ge Ge Pt Pt Pt Ge", "substrate_atoms": 144, "positions_from_the_learned_potential_A": [[-4.99, 0.58, 6.65], [-2.3, 0.7, 6.76], [-10.12, -3.97, 6.89], [-1.87, 2.59, 7.49], [-10.43, -0.45, 7.61], [-3.92, 3.19, 7.43], [-11.84, -1.91, 7.53], [-5.44, 2.02, 7.76], [-3.64, 5.26, 7.99], [-8.98, -1.51, 8.37], [-10.01, -6.16, 8.66], [-3.97, 0.7, 8.99], [-1.68, 2.5, 9.53], [-9.07, -4.06, 9.69], [-3.5, 4.62, 9.92], [-8.81, -2.16, 10.42], [-10.39, -5.5, 10.46], [-10.83, -1.64, 10.6], [-1.67, -0.01, 10.77], [-3.68, 0.51, 10.99], [-12.23, -2.85, 10.93], [-5.74, 0.4, 11.44], [-3.5, 2.44, 11.67], [-10.88, -4.14, 11.86], [-8.58, -2.31, 12.53], [-2.55, 4.51, 12.73], [-10.46, -0.16, 12.97], [-12.49, -0.26, 13.48], [-3.94, 3.08, 13.48], [-0.68, 0.24, 13.62], [-5.37, 1.88, 13.78], [-9.03, -0.96, 13.92], [-10.65, -4.31, 13.92], [-2.52, 2.28, 14.43], [-10.42, -2.38, 14.67], [-4.39, 4.43, 14.87], [-12.26, -0.43, 15.54], [-9.48, -0.31, 15.73], [-10.46, -4.98, 15.97], [-2.32, 1.61, 16.49], [-10.87, -1.73, 16.49], [-4.36, 2.12, 16.62], [-2.13, 3.76, 16.79], [-5.78, 0.92, 16.92], [-4.16, 4.26, 16.92], [-9.44, -2.53, 17.44], [-7.18, -0.51, 17.68], [-11.32, -0.39, 17.87], [-2.09, 1.45, 18.56], [-9.48, -5.14, 18.75], [-3.98, 3.61, 18.99], [-9.25, -3.2, 19.4], [-0.74, 0.16, 19.47], [-11.28, -2.68, 19.62], [-9.07, -1.07, 19.81], [-2.55, 2.82, 19.93], [-11.09, -0.56, 19.9], [-13.15, -0.66, 20.46], [-3.95, 1.4, 20.67], [-1.16, 1.49, 20.89], [-9.08, -3.43, 21.46], [-2.93, 3.46, 21.75], [-10.95, -1.19, 22.03], [-13.02, -1.27, 22.4], [-4.35, 1.98, 22.52], [-8.07, -0.96, 22.75], [-5.83, 0.83, 22.8], [-0.99, 1.46, 22.92], [-9.58, -2.24, 22.79], [-2.93, 1.27, 23.43], [-10.77, -3.38, 23.68], [-4.65, 3.43, 23.88], [-11.91, 0.58, 6.65], [-9.23, 0.7, 6.76], [-6.88, 2.72, 6.89], [-8.79, 2.59, 7.49], [-3.51, -0.45, 7.61], [-7.16, -3.5, 7.43], [-4.92, -1.91, 7.53], [-8.68, -4.67, 7.76], [-6.88, -1.43, 7.99], [-5.73, 5.18, 8.37], [-6.77, 0.53, 8.66], [-10.89, 0.7, 8.99], [-8.6, 2.5, 9.53], [-5.83, 2.63, 9.69], [-6.74, -2.07, 9.92], [-5.57, 4.53, 10.42], [-7.14, 1.19, 10.46], [-3.91, -1.64, 10.6], [-8.59, -0.01, 10.77], [-10.6, 0.51, 10.99], [-5.31, -2.85, 10.93], [-12.66, 0.4, 11.44], [-6.74, -4.25, 11.67], [-7.64, 2.55, 11.86], [-5.34, 4.38, 12.53], [-5.8, -2.19, 12.73], [-3.53, -0.16, 12.97], [-5.57, -0.26, 13.48], [-7.19, -3.61, 13.48], [-7.6, 0.24, 13.62], [-8.62, -4.81, 13.78], [-2.1, -0.96, 13.92], [-7.41, 2.38, 13.92], [-9.44, 2.28, 14.43], [-7.18, 4.31, 14.67], [-7.64, -2.26, 14.87], [-5.34, -0.43, 15.54], [-2.55, -0.31, 15.73], [-7.21, 1.71, 15.97], [-9.25, 1.61, 16.49], [-3.94, -1.73, 16.49], [-7.6, -4.57, 16.62], [-5.37, -2.94, 16.79], [-9.03, -5.78, 16.92], [-7.41, -2.43, 16.92], [-6.2, 4.16, 17.44], [-3.93, 6.18, 17.68], [-4.39, -0.39, 17.87], [-9.01, 1.45, 18.56], [-6.24, 1.57, 18.76], [-7.21, -3.1, 18.98], [-6.01, 3.5, 19.49], [-7.64, 0.14, 19.48], [-4.36, -2.69, 19.7], [-2.16, -1.04, 19.79], [-9.47, 2.79, 19.94], [-4.18, -0.52, 19.92], [-6.21, -0.65, 20.47], [-10.88, 1.35, 20.64], [-8.11, 1.44, 20.9], [-5.63, 3.5, 21.56], [-6.34, -3.24, 21.73], [-3.93, -1.12, 22.04], [-6.02, -1.33, 22.48], [-7.61, -4.77, 22.49], [-1.13, -0.74, 22.84], [-9.12, -5.89, 22.83], [-7.92, 1.1, 22.93], [-6.23, 4.69, 22.94], [-9.91, 1.13, 23.37], [-7.62, 3.12, 23.16], [-8.12, -3.42, 23.86], [-11.32, -3.48, 39.43], [-12.0, -1.53, 38.03], [-11.84, 1.28, 37.58], [-9.54, -2.74, 37.78], [-9.97, -0.21, 37.72], [-6.29, -0.21, 37.74], [-4.45, 5.21, 37.69], [-3.06, 2.6, 37.83], [-2.63, 0.04, 37.78], [-10.77, -5.32, 37.88], [-6.86, 1.83, 36.24], [-4.84, 3.25, 36.24], [-3.12, -1.94, 36.15], [-4.43, 0.61, 36.28], [-11.43, -3.34, 36.19], [-13.19, -0.21, 36.12], [-7.78, -3.39, 36.18], [-9.5, 1.78, 36.11], [-8.2, -0.76, 36.17], [-5.77, -1.98, 36.0], [-10.88, -5.33, 34.61], [-4.47, 5.17, 34.36], [-3.13, 2.62, 34.49], [-2.8, -0.04, 34.45], [-6.33, 0.08, 34.46], [-8.06, 3.15, 34.46], [-8.17, -5.32, 34.38], [-9.52, -2.79, 34.45], [-9.87, -0.12, 34.4], [-11.93, -1.54, 34.32], [-5.75, -1.97, 32.97], [-7.82, -3.38, 32.75], [-9.55, 1.81, 32.7], [-8.16, -0.74, 32.74], [-11.33, -3.63, 32.72], [-13.35, 0.07, 32.72], [-4.75, 3.22, 32.71], [-3.06, -1.97, 32.71], [-4.42, 0.59, 32.7], [-6.85, 1.81, 32.52], [-11.93, -1.53, 31.2], [-8.15, -5.32, 30.99], [-9.5, -2.76, 31.03], [-9.84, -0.13, 31.01], [-6.25, -0.29, 31.0], [-8.27, 3.42, 31.0], [-4.47, 5.15, 31.01], [-3.08, 2.6, 30.97], [-2.74, -0.03, 30.97], [-10.83, -5.31, 30.76], [-6.81, 1.81, 29.49], [-4.73, 3.23, 29.23], [-3.01, -1.94, 29.16], [-4.41, 0.59, 29.32], [-11.36, -3.25, 29.23], [-13.19, -0.26, 29.26], [-7.93, -3.34, 29.18], [-9.58, 1.84, 29.41], [-8.18, -0.75, 29.31], [-5.76, -1.97, 29.09], [-10.83, -5.26, 27.75], [-4.45, 5.24, 27.28], [-3.04, 2.77, 27.49], [-2.68, 0.09, 27.59], [-6.31, -0.03, 27.58], [-8.09, 3.07, 27.79], [-8.16, -5.36, 27.61], [-9.5, -2.85, 27.28], [-9.89, -0.21, 27.63], [-11.92, -1.53, 27.45], [-5.78, -1.26, 25.19], [-7.63, -3.02, 25.64], [-9.65, 1.91, 26.16], [-8.23, -0.6, 25.95], [-13.28, 0.15, 25.91], [-4.86, 3.24, 25.76], [-3.06, -1.72, 25.7], [-4.41, 0.77, 26.08], [-6.91, 1.83, 25.99], [-8.36, 3.43, 24.79]], "relaxed_positions_A": [[-4.99, 0.58, 6.65], [-2.3, 0.7, 6.76], [-10.12, -3.97, 6.89], [-1.87, 2.59, 7.49], [-10.43, -0.45, 7.61], [-3.92, 3.19, 7.43], [-11.84, -1.91, 7.53], [-5.44, 2.02, 7.76], [-3.64, 5.26, 7.99], [-8.98, -1.51, 8.37], [-10.01, -6.16, 8.66], [-3.97, 0.7, 8.99], [-1.68, 2.5, 9.53], [-9.07, -4.06, 9.69], [-3.5, 4.62, 9.92], [-8.81, -2.16, 10.42], [-10.39, -5.5, 10.46], [-10.83, -1.64, 10.6], [-1.67, -0.01, 10.77], [-3.68, 0.51, 10.99], [-12.23, -2.85, 10.93], [-5.74, 0.4, 11.44], [-3.5, 2.44, 11.67], [-10.88, -4.14, 11.86], [-8.58, -2.31, 12.53], [-2.55, 4.51, 12.73], [-10.46, -0.16, 12.97], [-12.49, -0.26, 13.48], [-3.94, 3.08, 13.48], [-0.68, 0.24, 13.62], [-5.37, 1.88, 13.78], [-9.03, -0.96, 13.92], [-10.65, -4.31, 13.92], [-2.52, 2.28, 14.43], [-10.42, -2.38, 14.67], [-4.39, 4.43, 14.87], [-12.26, -0.43, 15.54], [-9.48, -0.31, 15.73], [-10.46, -4.98, 15.97], [-2.32, 1.61, 16.49], [-10.87, -1.73, 16.49], [-4.36, 2.12, 16.62], [-2.13, 3.76, 16.79], [-5.78, 0.92, 16.92], [-4.16, 4.26, 16.92], [-9.44, -2.53, 17.44], [-7.18, -0.51, 17.68], [-11.32, -0.39, 17.87], [-2.08, 1.45, 18.54], [-9.47, -5.13, 18.74], [-3.97, 3.61, 18.97], [-9.24, -3.2, 19.42], [-0.73, 0.16, 19.48], [-11.26, -2.69, 19.61], [-9.06, -1.06, 19.79], [-2.54, 2.81, 19.92], [-11.08, -0.57, 19.92], [-13.14, -0.67, 20.45], [-3.94, 1.39, 20.65], [-1.15, 1.49, 20.88], [-9.07, -3.38, 21.48], [-2.93, 3.46, 21.72], [-10.94, -1.2, 22.01], [-12.99, -1.28, 22.41], [-4.36, 1.98, 22.5], [-8.05, -0.95, 22.74], [-5.83, 0.81, 22.79], [-0.98, 1.43, 22.95], [-9.58, -2.23, 22.84], [-2.93, 1.25, 23.38], [-10.79, -3.38, 23.68], [-4.65, 3.42, 23.85], [-11.91, 0.58, 6.65], [-9.23, 0.7, 6.76], [-6.88, 2.72, 6.89], [-8.79, 2.59, 7.49], [-3.51, -0.45, 7.61], [-7.16, -3.5, 7.43], [-4.92, -1.91, 7.53], [-8.68, -4.67, 7.76], [-6.88, -1.43, 7.99], [-5.73, 5.18, 8.37], [-6.77, 0.53, 8.66], [-10.89, 0.7, 8.99], [-8.6, 2.5, 9.53], [-5.83, 2.63, 9.69], [-6.74, -2.07, 9.92], [-5.57, 4.53, 10.42], [-7.14, 1.19, 10.46], [-3.91, -1.64, 10.6], [-8.59, -0.01, 10.77], [-10.6, 0.51, 10.99], [-5.31, -2.85, 10.93], [-12.66, 0.4, 11.44], [-6.74, -4.25, 11.67], [-7.64, 2.55, 11.86], [-5.34, 4.38, 12.53], [-5.8, -2.19, 12.73], [-3.53, -0.16, 12.97], [-5.57, -0.26, 13.48], [-7.19, -3.61, 13.48], [-7.6, 0.24, 13.62], [-8.62, -4.81, 13.78], [-2.1, -0.96, 13.92], [-7.41, 2.38, 13.92], [-9.44, 2.28, 14.43], [-7.18, 4.31, 14.67], [-7.64, -2.26, 14.87], [-5.34, -0.43, 15.54], [-2.55, -0.31, 15.73], [-7.21, 1.71, 15.97], [-9.25, 1.61, 16.49], [-3.94, -1.73, 16.49], [-7.6, -4.57, 16.62], [-5.37, -2.94, 16.79], [-9.03, -5.78, 16.92], [-7.41, -2.43, 16.92], [-6.2, 4.16, 17.44], [-3.93, 6.18, 17.68], [-4.39, -0.39, 17.87], [-9.0, 1.46, 18.54], [-6.23, 1.57, 18.75], [-7.2, -3.1, 18.96], [-5.99, 3.5, 19.5], [-7.63, 0.14, 19.5], [-4.35, -2.7, 19.68], [-2.14, -1.04, 19.78], [-9.47, 2.79, 19.94], [-4.18, -0.54, 19.94], [-6.21, -0.66, 20.46], [-10.88, 1.35, 20.63], [-8.11, 1.44, 20.9], [-5.63, 3.45, 21.53], [-6.32, -3.24, 21.73], [-3.95, -1.14, 22.01], [-6.01, -1.33, 22.52], [-7.6, -4.76, 22.49], [-1.11, -0.75, 22.75], [-9.1, -5.89, 22.78], [-7.91, 1.09, 22.96], [-6.22, 4.7, 22.92], [-9.91, 1.13, 23.37], [-7.61, 3.12, 23.17], [-8.13, -3.45, 23.87], [-11.39, -3.52, 39.43], [-12.07, -1.57, 38.03], [-11.91, 1.24, 37.57], [-9.61, -2.78, 37.77], [-10.03, -0.25, 37.72], [-6.35, -0.25, 37.74], [-4.52, 5.17, 37.69], [-3.12, 2.56, 37.83], [-2.7, -0.0, 37.77], [-10.84, -5.36, 37.87], [-6.92, 1.79, 36.24], [-4.9, 3.21, 36.23], [-3.18, -1.98, 36.14], [-4.5, 0.57, 36.27], [-11.5, -3.38, 36.19], [-13.26, -0.25, 36.12], [-7.84, -3.43, 36.18], [-9.57, 1.74, 36.11], [-8.26, -0.8, 36.17], [-5.83, -2.02, 35.99], [-10.94, -5.37, 34.6], [-4.54, 5.13, 34.36], [-3.2, 2.58, 34.49], [-2.87, -0.08, 34.44], [-6.4, 0.04, 34.46], [-8.12, 3.11, 34.46], [-8.23, -5.36, 34.38], [-9.58, -2.83, 34.45], [-9.94, -0.16, 34.39], [-11.99, -1.58, 34.31], [-5.81, -2.01, 32.96], [-7.89, -3.42, 32.74], [-9.62, 1.77, 32.7], [-8.22, -0.78, 32.73], [-11.4, -3.67, 32.71], [-13.42, 0.03, 32.71], [-4.82, 3.18, 32.7], [-3.13, -2.01, 32.71], [-4.49, 0.55, 32.69], [-6.91, 1.77, 32.52], [-12.0, -1.57, 31.19], [-8.21, -5.36, 30.99], [-9.57, -2.8, 31.02], [-9.9, -0.17, 31.01], [-6.31, -0.33, 31.0], [-8.34, 3.38, 31.0], [-4.54, 5.11, 31.01], [-3.14, 2.56, 30.97], [-2.81, -0.07, 30.97], [-10.9, -5.35, 30.76], [-6.89, 1.76, 29.45], [-4.79, 3.2, 29.22], [-3.09, -1.98, 29.19], [-4.48, 0.57, 29.33], [-11.45, -3.29, 29.22], [-13.23, -0.21, 29.26], [-8.0, -3.39, 29.19], [-9.65, 1.77, 29.37], [-8.27, -0.8, 29.28], [-5.83, -2.05, 29.12], [-10.9, -5.27, 27.73], [-4.54, 5.26, 27.39], [-3.15, 2.79, 27.39], [-2.77, 0.13, 27.58], [-6.33, -0.11, 27.63], [-8.17, 3.03, 27.75], [-8.23, -5.36, 27.5], [-9.57, -2.87, 27.3], [-9.96, -0.21, 27.54], [-12.0, -1.52, 27.51], [-5.79, -1.37, 25.28], [-7.7, -3.08, 25.69], [-9.65, 1.91, 26.1], [-8.29, -0.69, 25.93], [-13.37, 0.08, 25.88], [-5.0, 3.27, 25.73], [-2.96, -1.55, 25.54], [-4.46, 0.76, 26.03], [-6.95, 1.68, 25.96], [-8.17, 3.44, 24.86]], "largest_force_eV_per_A": 0.045}, "run_times": ["structure search with the learned potential PET-MAD and D3 (224 atoms): 828 s on 16 vCPUs (AMD EPYC).", "r²SCAN+rVV10 potentials and edges of a bulk crystal in our DFT code (12 atoms): 5 s on 16 vCPUs (AMD EPYC).", "HSE06 band edges of a bulk crystal in our DFT code (12 atoms): 11 s on 16 vCPUs (AMD EPYC).", "r²SCAN+rVV10 relaxation of a slab in our DFT code, 7 runs (80 to 224 atoms): 131 to 1,844 s each on 16 vCPUs (AMD EPYC, Intel Xeon).", "r²SCAN+rVV10 single point of a slab in our DFT code, 3 runs (224 atoms): 389 to 510 s each on 60 vCPUs (AMD EPYC, Intel Xeon).", "r²SCAN+rVV10 single point of a slab in our DFT code, 4 runs (80 to 144 atoms): 131 to 233 s each on 16 vCPUs (AMD EPYC, Intel Xeon)."]}